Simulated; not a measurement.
{"reaction": "Pt(MeCp)(CH3)3 + HBr → Pt(CH3)3Br + MeCpH", "what": "Protolysis in the gas: the Br of HBr takes the place of MeCp on Pt, and that leaves with its H.", "abbreviations": {"MeCpH": "1-methylcyclopentadiene, C6H8", "MeCp": "methylcyclopentadienyl, C6H7"}, "about": "One reaction of two uncharged molecules in the gas. The first is a precursor for atomic layer or chemical vapour deposition, a fragment of one or the product of its earlier exchanges, and the other a co-reactant, etchant, by-product or radical that it may meet. Such reactions run where doses overlap, and are only analogues of those on a surface. The reaction was listed by rule, so the same pair may react faster in another way, and its molecules may never have been made. Each is taken as a monomer, though some, such as BH3 and many of Al's, dimerise. Formulas show which atoms are joined, and no multiple bonds.", "method": {"program": "PySCF 2.15.1, in Gaussian basis sets with density fitting. Elements beyond Kr have scalar-relativistic core potentials, and lighter ones no relativity.", "search": "The learned potential OrbMol-v2 searched each molecule's shapes, conformers and spins. It sought the path from random guesses with the bonds half made, and by drawing the free molecules together, and followed each saddle down on both sides. Isomers of one complex are taken to interconvert freely.", "structures": "The lowest few forms of each molecule and the lowest path's saddles were relaxed in ωB97X-D3(BJ), in def2-TZVP with def2-SVP on C and H. So were that path's intermediates, and the reactants' complex and the deepest one where the potential binds them by over 34 kJ/mol, in one whole spin. That functional also gave the harmonic vibrations (by finite differences), the dipoles, the Mayer bond orders and the Hirshfeld charges, whose free atoms are spherical, spin-restricted Hartree–Fock ones.", "energies": "Single points on those structures in def2-TZVPD, with no counterpoise correction. ωB97M-V is the main method, and each molecule has the spin that is lowest in it. Open shells are unrestricted, and so is a singlet saddle, pair's complex or molecule with a partly filled d shell, where ωB97X-D3(BJ) finds that lower. Those states were tested for stability only in that functional, from which the others start. The d⁰ molecules of Cr, Ru and Os were tested too, unless a doubt says otherwise, but are taken as open shells only where all four functionals prefer that by 8 kJ/mol or more, since exact exchange favours it. Other singlet molecules are restricted and untested. r²SCAN has no exact exchange, and usually puts barriers too low. Spin–orbit coupling is left out, but for the levels of free O, OH and halogen atoms, which are from separate first-order PBE0 runs in our DFT code.", "thermal_terms": "Ideal gases at 1 bar, of rigid rotors with unscaled harmonic vibrations, each in one conformer. The entropy of modes under about 100 cm⁻¹ is damped by Grimme's formula. All the methods share these terms.", "rates": "Transition-state theory from the free reactants over each saddle, with Eckart's tunnelling. That is in series with their meeting, as hard spheres 5 Å across, and with the products' parting, by detailed balance with such a meeting (or for a single product, with its falling apart at kT/h). They're forward rates, in the limit of high pressure, with any complex in a steady state. An error of 10 kJ/mol changes one eightfold at 300 °C. The shared entropies' error can be tenfold too, and isn't in the spread."}, "known_errors": ["Against measurements on small molecules, ωB97M-V missed three of our five marks. Its reaction enthalpies are off by 7 kJ/mol on average (8%) in 27 cases with no transition metal, which passed, and by 20 (24%) in 14 with one, which missed. Its 16 rates of abstraction are off threefold on average, which passed. Its 12 other rates are off twentyfold, and their changes between like cases by 106%, which missed. The worst are its only two of transition metals: Ti(NMe2)4 with NH3 is ten million times too slow, for no known reason, and Fe(CO)4 with H2, which changes spin, 20,000 times too fast. Its 20 activation energies are off by 7 kJ/mol (42%), which missed. In that order CCSD(T), which lacks that Ti case, is off by 6%, 16%, elevenfold, eightfold and 21%. Four more cases have no calculated rate. Nearly all the rates are of silanes and germanes, and none is of Mo, W, Ru, Rh or Ir, nor of an exchange between centres, a silylation, an addition to an oxo or a transfer of O.", "In 47 random cases with a rate, most of them small, a separate search from other random starts gave one over ten times higher in 1 (2%), by 300,000 times, and over ten times lower in 2.", "DFT refines only the potential's lowest saddle for a stage, unless that fails. "], "molecules": {"Pt(MeCp)(CH3)3": {"spin": "singlet", "reacting_bonds": ["Pt–C 2.31 Å, order 0.29; summed over that group's 5 donor atoms, 1.36"], "charges_e": ["Pt +0.49"], "dipole_D": 1.75, "symmetry_number": 1}, "HBr": {"spin": "singlet", "reacting_bonds": ["H–Br 1.42 Å, order 0.99"], "dipole_D": 0.95, "symmetry_number": 1}, "Pt(CH3)3Br": {"spin": "singlet", "reacting_bonds": ["Pt–Br 2.46 Å, order 0.74"], "charges_e": ["Pt +0.49"], "dipole_D": 4.52, "symmetry_number": 1}, "MeCpH": {"spin": "singlet", "reacting_bonds": ["H–C 1.11 Å, order 0.92"], "dipole_D": 0.74, "symmetry_number": 1}}, "reaction_enthalpy_at_298_K_kJ_mol": {"ωB97M-V": 31.2, "PW6B95-D3(BJ)": 25.2, "PBE0-D3(BJ)": 21.4, "r²SCAN-D4": 15.2, "range": "16.0 kJ/mol, 69% of their mean size", "signs": "agree"}, "of_which_zero_point_kJ_mol": 8.8, "reaction_entropy_at_298_K_J_mol_K": 50.5, "ωB97M-V_reaction_free_energy_at_1_bar_kJ_mol": {"100 °C": 12.2, "200 °C": 7.3, "300 °C": 2.6, "400 °C": -2.0}, "paths": [{"whole_spin": "singlet", "tries": 128, "path": "The lowest found. A lower one may exist.", "stages": [{"saddle_between": "the reactants' complex and the products' complex, by descents in DFT", "imaginary_mode_cm-1": "121i", "enthalpy_over_the_free_reactants_at_298_K_kJ_mol": {"ωB97M-V": 76.0, "PW6B95-D3(BJ)": 65.6, "PBE0-D3(BJ)": 56.1, "r²SCAN-D4": 45.7, "range": "30.3 kJ/mol, 50% of their mean size", "signs": "agree"}, "of_which_zero_point_kJ_mol": 6.8, "entropy_at_298_K_J_mol_K": -152.8, "parting": ["Pt–C 2.39 Å, order 0.22; summed over that group's 5 donor atoms, 0.95", "H–Br 2.01 Å, order 0.38"], "forming": ["Pt–Br 3.77 Å, order 0.09", "H–C 1.22 Å, order 0.61"], "charge_on_the_first_reactants_atoms_e": 0.49, "structure_Å": "Pt 0.00 0.00 0.00; C 0.80 0.58 -1.77; H 1.81 1.00 -1.67; H 0.82 -0.28 -2.45; H 0.11 1.36 -2.14; C 1.76 -0.93 0.36; H 1.81 -1.82 -0.28; H 1.78 -1.22 1.42; H 2.62 -0.28 0.14; C 0.84 1.66 0.81; H 1.85 1.86 0.44; H 0.85 1.54 1.90; H 0.16 2.48 0.51; C -2.35 0.93 2.39; H -3.41 0.88 2.67; H -2.17 1.92 1.96; H -1.74 0.79 3.30; C -2.05 -0.12 1.38; C -1.32 -1.29 1.53; H -0.86 -1.64 2.45; C -1.28 -2.00 0.24; H -0.79 -2.96 0.07; C -1.95 -1.24 -0.70; H -2.11 -1.50 -1.75; C -2.48 -0.02 -0.04; H -3.54 0.25 -0.23; Br -2.06 2.99 -1.02; H -2.09 1.05 -0.50"}], "lowest_complexes_found": [{"what": "the products' complex", "enthalpy_over_the_free_reactants_at_298_K_kJ_mol": {"ωB97M-V": -46.0, "PW6B95-D3(BJ)": -43.8, "PBE0-D3(BJ)": -51.6, "r²SCAN-D4": -58.3, "range": "14.5 kJ/mol, 29% of their mean size", "signs": "agree"}, "entropy_at_298_K_J_mol_K": -146.5, "parting": ["Pt–C 2.47 Å, order 0.25; summed over that group's 5 donor atoms, 0.48", "H–Br 5.21 Å, order 0.00"], "forming": ["Pt–Br 2.51 Å, order 0.66", "H–C 1.10 Å, order 0.91"], "charge_on_the_first_reactants_atoms_e": 0.33}]}], "rates": {"°C": [100, 200, 300, 400], "log10_rate_constant_cm3_per_molecule_and_s": {"ωB97M-V": [-25.0, -22.6, -21.1, -19.9], "PW6B95-D3(BJ)": [-23.6, -21.5, -20.1, -19.1], "PBE0-D3(BJ)": [-22.3, -20.5, -19.3, -18.4], "r²SCAN-D4": [-20.8, -19.3, -18.3, -17.6], "range": [4.2, 3.3, 2.8, 2.3]}, "ωB97M-V_log10_chance_per_collision": [-15.5, -13.1, -11.6, -10.5], "ωB97M-V_limited_at_300_°C_by": "a saddle", "ωB97M-V_tunnelling_factor_at_the_highest_saddle": [1.0, 1.0, 1.0, 1.0]}, "run_times": ["search over shapes, conformers and spins, with the learned potential OrbMol-v2 (26 atoms): 144 s on 16 vCPUs (AMD EPYC).", "ωB97X-D3(BJ) relaxations and vibrations, and single points in four functionals, in PySCF, 2 runs (14 to 26 atoms): 366 to 2,424 s each on 8 vCPUs (AMD EPYC, Intel Xeon).", "search over shapes, conformers and spins, with the learned potential OrbMol-v2, 3 runs (2 to 14 atoms): 14 to 42 s each on 4 vCPUs (AMD EPYC).", "ωB97X-D3(BJ) relaxations and vibrations, and single points in four functionals, in PySCF, 2 runs (2 to 14 atoms): 10 to 354 s each on 4 vCPUs (AMD EPYC).", "search for a reaction's path, with the learned potential OrbMol-v2, 2 runs (28 atoms): 687 to 1,136 s each on 16 vCPUs (AMD EPYC, Intel Xeon).", "ωB97X-D3(BJ) saddle search and vibrations, and single points in four functionals, in PySCF (28 atoms): 5,285 s on 16 vCPUs (AMD EPYC).", "ωB97X-D3(BJ) relaxation of a complex, its vibrations, and single points in four functionals, in PySCF (28 atoms): 2,929 s on 16 vCPUs (AMD EPYC)."]}